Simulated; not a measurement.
{"formula": "Zr5CuGe3", "space_group": "P6_3/mcm", "property": "orbital make-up of the electronic states", "method": {"name": "r²SCAN, with Löwdin's projections of the states", "program": "our DFT code", "known_error": "In our tests on 61 crystals, our DFT code and VASP agreed within 0.05 eV on a centre and 1 point on a share nine times in ten, but another choice of orbitals often changes a share by 10 to 60% of itself, and typically moves a centre by 0.1 eV, or by 0.3 for an early metal's d and 0.7 for a metal's p."}, "notes": ["Our DFT code projects the states on free atoms' orbitals, made orthogonal by Löwdin's method, and our own script averages over energy, so counts and shares are approximate.", "A shell's centre is the mean energy of the middle 80% of its filled states, over all its element's atoms, and its marks are the means around their 10% and 90% points. Its count includes its share of the bonds, so a formally empty shell has one too.", "Energies are from the Fermi level, and states are counted down to −12 eV, or −17 for Zr 4d, Ge 4s and Ge 4p. A shell may have gaps between its marks, so its centre is a mean and needn't be a level. Weight in a distant band can pull a mark far out, and the centre too.", "Densities of states are of both spins, and are converged to about 5%, except beside narrow peaks and in dips. Those at the Fermi level are averaged over about 0.1 eV, so beside a steep edge they take in its tail.", "The rest of the states lies in shells that aren't named, such as most elements' outer s, or in no orbital, as between the atoms. Most metals' empty p shells aren't projected on, so their neighbours' counts and shares take in part of that weight."], "structure": {"cell": {"a": 8.258, "c": 5.689}, "sites": [["Zr", "4d", "1/3", "2/3", 0], ["Zr", "6g", 0.2736, 0, 0.25], ["Cu", "2b", 0, 0, 0], ["Ge", "6g", 0.6193, 0, 0.25]], "relaxed_in": "r²SCAN", "starting_structure": "a guess, made by putting other elements into another crystal's structure, and relaxing or resizing it with learned potentials"}, "values": {"filled_shells": {"Zr 4d": {"electrons_per_atom": 3.1, "centre_eV": -1.89, "lower_mark_eV": -5.4, "upper_mark_eV": -0.3}, "Cu 3d": {"electrons_per_atom": 9.6, "centre_eV": -3.47, "lower_mark_eV": -4.0, "upper_mark_eV": -2.2}, "Ge 4s": {"electrons_per_atom": 1.3, "centre_eV": -8.8, "lower_mark_eV": -9.6, "upper_mark_eV": -6.3}, "Ge 4p": {"electrons_per_atom": 3.1, "centre_eV": -2.68, "lower_mark_eV": -4.5, "upper_mark_eV": -1.2}}, "states_at_the_fermi_level_per_eV_per_atom": 0.67, "mean_states_per_eV_per_atom_in_ranges_from_the_fermi_level": {"−1.5 to 0 eV": 0.75, "−0.3 to 0 eV": 0.66, "0 to 0.3 eV": 0.69, "0 to 1.5 eV": 0.49}, "shares_at_the_fermi_level_percent": {"Zr 4d": 84, "Ge 4p": 6, "Cu 3d": 2, "Ge 4s": 1, "the rest": 8}, "states_at_the_fermi_level_per_eV_per_atom_of_its_element": {"Zr 4d": 1.01, "Cu 3d": 0.1, "Ge 4s": 0.013, "Ge 4p": 0.12}}, "ground_state": {"method": "r²SCAN", "program": "our DFT code", "energy_above_hull_meV_per_atom": 49, "magnetic_order": "none"}, "notes_on_the_results": {"notes": ["Within 1.5 eV of the Fermi level the density of states, per eV and atom and averaged over about 0.1 eV, is highest (0.99) at −1.45 eV. It stays above half of that from −2.93 to +0.42 eV, which reaches beyond those 1.5 eV. Within 1.5 eV of the Fermi level it is lowest (0.36) at +0.75 eV."]}, "run_times": {"this_property": ["Our DFT code, r²SCAN single point with density of states (18 atoms, 150 k-points, 972-point k-mesh for the density of states): 50 s on 16 vCPUs (Intel Xeon)."]}}